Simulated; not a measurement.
{"formula": "Ba2Nb2O7", "space_group": "Cmc2_1", "property": "phonon spectrum", "method": {"name": "harmonic phonons by finite displacements in r²SCAN", "program": "The DFT code for the forces and phonopy 4.13 for the interpolation, with our own scripts for the force constants and sums", "known_error": "In our tests of r²SCAN on insulators without moments, the highest optical frequency at Γ, without any longitudinal shift, was typically 1.3% from the measured one (91 crystals) and the entropy at 298 K 1.2% (62), with nine in ten within about 6 and 4%, but one soft polar mode was 30% too low."}, "notes": ["The force constants are from frozen waves at 6 distinct wavevectors, on a superlattice that is at least 8 Å across. One 10.5 Å across wasn't run, since it might have passed our limits on one calculation's memory, time or number of runs.", "The LO–TO splitting is from Born charges and ε∞ found by perturbation theory with r²SCAN.", "The optical frequencies at Γ are without the shift of the longitudinal modes.", "The sums over the modes are given whether or not the crystal survives to each temperature, and leave out anharmonicity and thermal expansion.", "An instability between the calculated wavevectors could be missed, as could a weak one to a uniform strain.", "The Debye temperature is that of a Debye spectrum with the same mean frequency, and can lie far from the usual one, which rests on the sound waves.", "The dispersion's lines are in the reciprocal axes of the conventional cell, and run from Γ up to the wave that doubles the primitive cell. A point with * is interpolated, which is least sure for the lowest branches, and can make a real mode imaginary. At ζ = 0 the longitudinal modes have their shift for that direction. On a superlattice under 10 Å across, a low mode with * can be off by half or more, as one was in our test of HfVGe. Here the interpolation may well make the lowest modes too soft.", "Wavevectors q are in the reciprocal axes of the conventional cell. After ≡ comes the shortest equivalent one.", "The remaining notes are on the crystal's structure and ground state.", "In a wide-gap oxide of Ti, V, Nb, Ta, Mo or W, the gap in r²SCAN is typically 0 to 15% below the measured edge of absorption, by our tests."], "caution": "Some of these results are doubtful; see the notes after them.", "values": {"has_imaginary_modes": false, "highest_frequency_cm-1": 878, "optical_frequencies_at_gamma_cm-1": [39, 40, 42, 51, 64, 64, 65, 73, 78, 80, 96, 101, 104, 113, 128, 131, 136, 145, 146, 146, 163, 175, 179, 183, 225, 234, 246, 255, 262, 274, 281, 288, 289, 307, 308, 314, 321, 330, 331, 351, 358, 360, 370, 370, 391, 403, 420, 437, 438, 450, 457, 481, 494, 532, 579, 613, 662, 690, 728, 784, 819, 857, 862], "highest_longitudinal_frequency_at_gamma_cm-1": 874, "frequencies_at_zone_boundary_cm-1": {"q = (1, 0, 0) ≡ (0, 1, 0)": [24, 24, 30, 35, 45, 48, 52, 59, 64, 70, 75, 77, 79, 88, 100, 108, 125, 127, 133, 137, 146, 147, 153, 167, 174, 180, 182, 223, 239, 243, 260, 262, 277, 280, 281, 288, 308, 312, 314, 322, 332, 333, 349, 353, 357, 381, 386, 401, 409, 420, 447, 450, 452, 461, 480, 495, 584, 594, 619, 688, 703, 729, 819, 823, 862, 864], "q = (0, 0, 1/2)": [45, 45, 48, 48, 66, 66, 75, 75, 89, 89, 99, 99, 108, 108, 112, 112, 127, 127, 139, 139, 147, 147, 169, 169, 192, 192, 215, 215, 228, 228, 253, 253, 289, 289, 297, 297, 310, 310, 320, 320, 325, 325, 346, 346, 351, 351, 387, 387, 406, 406, 448, 448, 464, 464, 482, 482, 551, 551, 652, 652, 773, 773, 788, 788, 872, 872], "q = (1/2, 1/2, 0)": [47, 47, 78, 79, 95, 99, 108, 111, 112, 115, 126, 128, 129, 138, 145, 146, 147, 156, 164, 171, 173, 173, 191, 191, 197, 215, 226, 242, 248, 251, 252, 279, 292, 302, 319, 328, 336, 341, 342, 351, 353, 374, 375, 376, 384, 386, 399, 431, 449, 454, 456, 464, 469, 477, 505, 552, 618, 618, 679, 681, 723, 723, 806, 813, 856, 857], "q = (1, 0, 1/2) ≡ (0, 1, 1/2)": [48, 48, 50, 50, 66, 66, 69, 69, 89, 89, 99, 99, 107, 107, 117, 117, 127, 127, 138, 138, 146, 146, 169, 169, 192, 192, 214, 214, 228, 228, 254, 254, 289, 289, 297, 297, 309, 309, 320, 320, 326, 326, 346, 346, 351, 351, 387, 387, 406, 406, 447, 447, 464, 464, 482, 482, 552, 552, 651, 651, 769, 769, 791, 791, 872, 872], "q = (1/2, 1/2, 1/2)": [50, 50, 70, 70, 91, 91, 93, 93, 101, 101, 108, 108, 138, 138, 142, 142, 163, 163, 184, 184, 194, 194, 204, 204, 222, 222, 229, 229, 241, 241, 274, 274, 283, 283, 328, 328, 332, 332, 364, 364, 370, 370, 374, 374, 391, 391, 407, 407, 435, 435, 464, 464, 476, 476, 528, 528, 609, 609, 683, 683, 727, 727, 814, 814, 856, 856]}, "dispersion_cm-1": {"(ζ, 0, 0)": {"ζ = 0": [0, 0, 0, 39, 40, 42, 53, 64, 64, 65, 78, 80, 95, 96, 104, 113, 124, 128, 131, 136, 145, 146, 163, 175, 179, 183, 225, 234, 244, 246, 262, 272, 281, 288, 289, 307, 308, 314, 321, 329, 330, 351, 358, 360, 370, 370, 391, 403, 419, 420, 437, 438, 450, 461, 481, 532, 579, 613, 662, 690, 705, 728, 784, 819, 857, 862], "ζ = 1/2*": [47, 47, 78, 79, 95, 99, 108, 111, 113, 115, 126, 128, 129, 138, 145, 146, 147, 156, 164, 172, 173, 173, 189, 192, 197, 215, 226, 243, 248, 250, 252, 280, 292, 302, 319, 328, 336, 341, 342, 351, 353, 373, 375, 377, 384, 386, 399, 431, 449, 454, 456, 463, 469, 477, 505, 552, 618, 618, 679, 681, 723, 723, 806, 813, 856, 857], "ζ = 1": [24, 24, 30, 35, 45, 48, 52, 59, 64, 70, 75, 77, 79, 88, 100, 108, 125, 127, 133, 137, 146, 147, 153, 167, 174, 180, 182, 223, 239, 243, 260, 262, 277, 280, 281, 288, 308, 312, 314, 322, 332, 333, 349, 353, 357, 381, 386, 401, 409, 420, 447, 450, 452, 461, 480, 495, 584, 594, 619, 688, 703, 729, 819, 823, 862, 864]}, "(0, ζ, 0)": {"ζ = 0": [0, 0, 0, 40, 42, 44, 51, 64, 65, 65, 73, 78, 96, 101, 101, 104, 113, 128, 135, 137, 146, 146, 154, 163, 178, 179, 183, 225, 234, 246, 255, 262, 274, 281, 288, 289, 307, 313, 314, 321, 330, 331, 351, 358, 360, 370, 388, 403, 403, 432, 438, 450, 457, 457, 481, 494, 579, 605, 613, 690, 701, 729, 819, 823, 862, 864], "ζ = 1/2*": [13, 18, 26, 35, 39, 49, 50, 63, 64, 68, 75, 77, 89, 92, 101, 106, 121, 128, 134, 137, 146, 146, 154, 165, 176, 180, 183, 224, 236, 245, 257, 262, 275, 281, 286, 288, 307, 312, 314, 322, 332, 332, 352, 354, 358, 377, 387, 402, 406, 426, 444, 448, 456, 459, 481, 494, 581, 599, 617, 689, 702, 729, 819, 823, 862, 864], "ζ = 1": [24, 24, 30, 35, 45, 48, 52, 59, 64, 70, 75, 77, 79, 88, 100, 108, 125, 127, 133, 137, 146, 147, 153, 167, 174, 180, 182, 223, 239, 243, 260, 262, 277, 280, 281, 288, 308, 312, 314, 322, 332, 333, 349, 353, 357, 381, 386, 401, 409, 420, 447, 450, 452, 461, 480, 495, 584, 594, 619, 688, 703, 729, 819, 823, 862, 864]}, "(0, 0, ζ)": {"ζ = 0": [0, 0, 0, 39, 40, 48, 51, 64, 64, 66, 73, 79, 80, 96, 101, 104, 115, 131, 136, 138, 145, 146, 155, 163, 175, 183, 189, 234, 236, 246, 255, 262, 274, 281, 289, 291, 308, 312, 314, 321, 331, 351, 358, 360, 365, 370, 387, 391, 412, 420, 437, 444, 450, 457, 481, 494, 532, 605, 662, 668, 728, 770, 784, 829, 857, 874], "ζ = 1/4*": [17, 41, 43, 57, 58, 64, 65, 67, 76, 80, 84, 89, 96, 96, 100, 103, 121, 125, 137, 142, 149, 151, 160, 170, 171, 187, 201, 229, 239, 240, 251, 254, 285, 285, 286, 298, 309, 310, 313, 320, 327, 346, 350, 355, 358, 369, 379, 385, 410, 414, 442, 449, 457, 461, 480, 491, 528, 587, 654, 664, 748, 779, 781, 809, 863, 878], "ζ = 1/2": [45, 45, 48, 48, 66, 66, 75, 75, 89, 89, 99, 99, 108, 108, 112, 112, 127, 127, 139, 139, 147, 147, 169, 169, 192, 192, 215, 215, 228, 228, 253, 253, 289, 289, 297, 297, 310, 310, 320, 320, 325, 325, 346, 346, 351, 351, 387, 387, 406, 406, 448, 448, 464, 464, 482, 482, 551, 551, 652, 652, 773, 773, 788, 788, 872, 872]}}, "density_of_states": {"bin_width_cm-1": 50, "percent_of_modes": [3, 11, 13, 9, 9, 8, 9, 8, 6, 5, 2, 2, 1, 3, 2, 2, 2, 3]}, "mean_frequency_cm-1": 321, "mean_frequency_by_element_cm-1": {"Ba": 105, "Nb": 249, "O": 404}, "debye_temperature_of_the_mean_frequency_K": 617, "widest_gap_cm-1": 24, "branch_groups": [{"branches": 64, "range_cm-1": [0, 829], "kinetic_energy_percent": {"O": 63, "Ba": 19, "Nb": 18}}, {"branches": 2, "range_cm-1": [853, 878], "kinetic_energy_percent": {"O": 92}}], "zero_point_energy_meV_per_atom": 59.8, "vibrational_free_energy_meV_per_atom": {"50 K": 59, "100 K": 57, "200 K": 45, "298 K": 25, "600 K": -75, "1000 K": -262}, "vibrational_entropy_J_per_K_mol_atoms": {"50 K": 2.4, "100 K": 7.1, "200 K": 16.1, "298 K": 23.4, "600 K": 38.7, "1000 K": 50.9}, "isochoric_heat_capacity_J_per_K_mol_atoms": {"50 K": 4.3, "100 K": 9.7, "200 K": 16.5, "298 K": 19.9, "600 K": 23.3, "1000 K": 24.3}, "isochoric_specific_heat_at_298_K_J_per_g_K": 0.382, "mean_on_site_force_constant_N_per_m": {"Ba": 115, "Nb": 520, "O": 193}, "rms_displacement_along_one_axis_at_298_K_Å": null, "rms_displacement_along_one_axis_at_0_K_Å": null, "rms_displacement_by_axis_at_298_K_Å": null}, "structure": {"cell": {"a": 4.018, "b": 27.277, "c": 6.019}, "sites": [["Ba", "4a", 0, 0.0514, 0], ["Ba", "4a", 0, 0.2008, 0.4276], ["Nb", "4a", 0, 0.3364, 0.451], ["Nb", "4a", 0, 0.4389, 0.9934], ["O", "4a", 0, 0.0531, 0.5242], ["O", "4a", 0, 0.1527, 0.9833], ["O", "4a", 0, 0.2873, 0.6632], ["O", "4a", 0, 0.2968, 0.2116], ["O", "4a", 0, 0.3906, 0.7828], ["O", "4a", 0, 0.403, 0.2788], ["O", "4a", 0, 0.4941, 0.7899]], "relaxed_in": "r²SCAN", "starting_structure": "a guess, made by putting other elements into another crystal's structure, and relaxing or resizing it with learned potentials"}, "ground_state": {"method": "r²SCAN", "program": "dft", "energy_above_hull_meV_per_atom": 10, "magnetic_order": "none"}, "notes_on_the_results": {"notes": ["No mode is imaginary at the wavevectors that were calculated. Between them the interpolation dips to 13i cm⁻¹ in a few modes, which is probably its own error. Calculated directly at q = (0, 0, 1/8), where it gave 6i, the lowest mode is 13 cm⁻¹.", "The zone's boundary is listed only where a wave doubles the cell. The softest mode there has 54% of its kinetic energy on Ba, 30% on Nb and 16% on O, and moves the atoms mostly along c.", "The displacements are unsettled and may be far off, and the sums at 50 to 200 K are less sure than the rest, since they rest on the longest waves, which the interpolation makes too soft."]}, "run_times": {"this_property": ["r²SCAN single point (22 atoms, 120 k-points): 60 s on 4 vCPUs (AMD EPYC).", "r²SCAN single point, 199 runs: from 15 s (22 atoms, 120 k-points) to 5.6 min (176 atoms, 20 k-points) on 16 vCPUs (AMD EPYC), summing to 3.8 h.", "r²SCAN DFPT permittivity and Born charges with their ground state (22 atoms, 40 k-points, further k-points of its own for the field's response): 29 s on 16 vCPUs (AMD EPYC).", "phonopy, phonon spectrum and thermal properties from given force constants (22 atoms): 6 s on 4 vCPUs (AMD EPYC).", "phonopy, phonon density of states from given force constants (22 atoms): 3 s on 4 vCPUs (AMD EPYC).", "phonopy, phonon dispersion from given force constants (22 atoms): 2 s on 4 vCPUs (AMD EPYC).", "Together these used 61 vCPU-hours."]}}